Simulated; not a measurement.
{"material": "P6₃/mmc SrIn₂P₂(0001) on Fm-3m Rb₂Se(111)", "family": "junctions of semiconductors and insulators", "design": {"substrate": "Rb2Se", "film": "SrIn2P2", "fit": 1}, "method": "One abrupt interface between two stoichiometric slabs in vacuum, at 0 K, with the film strained to the substrate. Indices are on the axes of each space group's standard setting. Each crystal was relaxed beforehand in r²SCAN+rVV10 in VASP. The learned potential PET-MAD ranked its faces and endings, and with D3 chose the arrangement, and but for magnetic metals and some other magnets set the film's thinning and inner displacements and each slab's far face, which DFT holds as they are. r²SCAN+rVV10 in our DFT code (PAW, 480 eV, dipole correction) relaxed up to 6 Å on each side of the interface, and the same atoms of each slab alone, for up to three pairs of endings. The values are those of the pair with the highest work of separation less the cost of its two cuts, which is the potential's less what the bare slabs gain in DFT. Band edges are those of the unstrained bulk crystals in HSE06, plus any spin–orbit shift from r²SCAN in VASP, lined up by the atoms' potentials in each slab's middle, and followed to the interface along any field there.", "check_against_measurements": {"summary": "The valence offsets were compared with published measurements on 103 pairs, whatever face was measured, and the conduction offsets on 40, many of them derived from measured gaps. They were 0.91 and 0.93 eV off (root mean square). Half of the valence offsets were within 0.38 eV, but 19 missed by over 1 eV, and the worst by 3.9 eV. Sorted afterwards, those with a face that is said to be made neutral by a partly filled plane, or with a warning of a field, did no better than predicting no change, and those with a gap of over 6 eV were about 1.2 eV off. The work and the dipole are unchecked. About a fifth of the library was added after this comparison: most of its magnets, ordered alloys and semimetals, every crystal of over 24 atoms, and those with Pr, Nd or a noble gas.", "properties": {"valence offset": {"bar": "missed, with a mean error in a change of 0.92 eV, against a bar of 0.35 and 1.76 for predicting no change", "least_change_taken_as_resolved": "0.95 eV"}, "conduction offset": {"bar": "missed, with a mean error in a change of 0.70 eV, against a bar of 0.35 and 1.42 for predicting no change", "least_change_taken_as_resolved": "0.95 eV"}}}, "known_limit": "Our DFT code often warns that a k-mesh, which is shifted off Γ, lacks the crystal's symmetry. For 107 bulk crystals with that warning, the HSE06 gaps were within 0.1 eV of VASP's. Its effect on the slabs is untested.", "warnings": ["Nothing tests how far the two crystals would react in time, or whether this interface could be grown. Other faces, endings or oxygen contents can give very different values."], "caution": "Some of these results are doubtful; see the notes after them.", "substrate": {"formula": "Rb2Se", "space_group": "Fm-3m", "lattice_lengths_A": [7.993, 7.993, 7.993], "face": "(111)", "cells_in_the_ending": 1, "outer_planes_before_relaxing": "Rb, Se at 1.2 Å, Rb at 2.3 Å", "on_the_relaxed_bare_face": "each element's outermost atom lies at a depth of 0.0 Å for Rb and 1.2 Å for Se", "hse06_gap_eV": 2.63, "r2scan_rvv10_gap_without_spin_orbit_coupling_eV": 2.12, "spin_orbit_coupling_included": true, "bare_ionisation_energy_eV": 3.39, "bare_electron_affinity_eV": 0.75}, "film": {"formula": "SrIn2P2", "space_group": "P6_3/mmc", "lattice_lengths_A": [4.108, 4.108, 17.88], "face": "(0001)", "cells_in_the_ending": 1, "outer_planes_before_relaxing": "In, P at 1.1 Å", "on_the_relaxed_bare_face": "each element's outermost atom lies at a depth of 0.0 Å for In, 1.5 Å for P and 3.4 Å for Sr", "note": "The lattice lengths are the unstrained crystal's, and the bare levels the strained film's.", "hse06_gap_eV": 1.0, "r2scan_rvv10_gap_without_spin_orbit_coupling_eV": 0.78, "spin_orbit_coupling_included": true, "bare_ionisation_energy_eV": 4.87, "bare_electron_affinity_eV": 3.86}, "fit": "7 cells of SrIn₂P₂(0001) on 4 of Rb₂Se(111), with [41-50] along [10-1], in 110.6 Å² and 153 atoms; the film is strained by +4.0% and +4.0% in the plane and −2.6% along its normal", "values": {"valence_offset_eV": 2.01, "conduction_offset_eV": 0.38, "work_of_separation_J_per_m2": 0.38, "shortest_distance_across_A": 2.82, "interface_dipole_eV": 3.49, "alignment": "staggered (type II), with the lower conduction edge in Rb₂Se and the higher valence edge in SrIn₂P₂"}, "standard_errors": {}, "definitions": {"valence_offset_eV": "The film's valence edge less the substrate's.", "conduction_offset_eV": "The film's conduction edge less the substrate's.", "work_of_separation_J_per_m2": "The energy to part the interface into two relaxed slabs, with the film still strained.", "shortest_distance_across_A": "The shortest distance between an atom of the substrate and one of the film.", "interface_dipole_eV": "How far joining raises the film's levels against the substrate's, from where a common vacuum level puts them."}, "search": ["the learned potential PET-MAD, with D3's dispersion, relaxed 32 placings, and has a work of separation of 0.45 J/m² for this one", "Rb₂Se ends, before relaxing and in one cell of its face, in Rb, Se at 1.2 Å, Rb at 2.3 Å", "SrIn₂P₂ ends, before relaxing and in one cell of its face, in In, P at 1.1 Å"], "other_endings": [], "bonding": "shortest distance across 2.82 Å (In–Se, the film's atom first); contacts within 1.17 times their covalent radii and 0.7 Å of both atoms' shortest: In–Se 2.7 per nm² at 2.82–2.83 Å, In–Rb 6.3 per nm² at 3.21–3.87 Å, P–Rb 2.7 per nm² at 3.52–3.53 Å", "structure": {"cell_A": [[11.303, 0.0, 0.0], [-5.652, 9.789, 0.0], [0.0, 0.0, 56.0]], "symbols": "Rb Se Rb Rb Se Rb Rb Se Rb Rb Se Rb Rb Se Rb Rb Se Rb Rb Se Rb Rb Se Rb Rb Se Rb Rb Se Rb Rb Se Rb Rb Se Rb Rb Se Rb Rb Se Rb Rb Se Rb Rb Se Rb In P Sr P In In P Sr P In In P Sr P In In P Sr P In In P Sr P In In P Sr P In In P Sr P In In P Sr P In In P Sr P In In P Sr P In In P Sr P In In P Sr P In In P Sr P In In P Sr P In In P Sr P In In P Sr P In In P Sr P In In P Sr P In In P Sr P In In P Sr P In In P Sr P In", "substrate_atoms": 48, "positions_from_the_learned_potential_A": [[-0.0, 3.27, 7.14], [-0.0, 0.01, 8.32], [2.83, 1.64, 9.52], [0.0, 0.0, 11.82], [2.83, 1.63, 12.97], [0.0, 3.26, 14.13], [2.83, 1.63, 16.43], [0.0, 3.26, 17.59], [0.0, 0.0, 18.74], [-0.02, 3.27, 21.16], [11.12, 0.02, 22.66], [2.82, 1.64, 23.37], [-2.83, 8.16, 7.14], [-2.83, 4.9, 8.32], [0.0, 6.53, 9.52], [-2.83, 4.89, 11.82], [0.0, 6.53, 12.97], [-2.83, 8.16, 14.13], [0.0, 6.53, 16.43], [-2.83, 8.16, 17.59], [-2.83, 4.89, 18.74], [-2.89, 8.14, 21.16], [8.43, 4.88, 21.8], [-0.22, 6.38, 22.93], [5.65, 3.27, 7.14], [5.65, 0.01, 8.32], [8.48, 1.64, 9.52], [5.65, 0.0, 11.82], [8.48, 1.63, 12.97], [5.65, 3.26, 14.13], [8.48, 1.63, 16.43], [5.65, 3.26, 17.59], [5.65, 0.0, 18.74], [5.64, 3.21, 21.16], [0.02, 9.62, 22.63], [8.43, 1.83, 22.94], [2.82, 8.16, 7.14], [2.82, 4.9, 8.32], [5.65, 6.53, 9.52], [2.83, 4.89, 11.82], [5.65, 6.53, 12.97], [2.83, 8.16, 14.13], [5.65, 6.53, 16.43], [2.83, 8.16, 17.59], [2.83, 4.89, 18.74], [2.8, 8.14, 21.21], [2.88, 5.0, 22.63], [5.79, 6.42, 22.92], [0.35, 2.06, 48.86], [2.77, 1.6, 47.7], [1.97, 3.93, 45.82], [0.35, 2.06, 43.91], [2.78, 1.6, 42.84], [2.77, 1.6, 40.06], [0.35, 2.07, 38.99], [1.97, 3.93, 37.1], [2.77, 1.6, 35.2], [0.35, 2.07, 34.13], [0.35, 2.06, 31.35], [2.77, 1.6, 30.28], [1.85, 4.1, 28.47], [0.31, 1.85, 26.61], [2.77, 1.59, 26.56], [7.62, 0.66, 48.86], [10.04, 0.2, 47.7], [9.23, 2.53, 45.82], [7.62, 0.66, 43.91], [10.04, 0.2, 42.84], [10.04, 0.2, 40.06], [7.62, 0.67, 38.99], [9.23, 2.54, 37.1], [10.04, 0.2, 35.2], [7.62, 0.67, 34.13], [7.62, 0.66, 31.35], [10.04, 0.2, 30.28], [9.21, 2.54, 28.39], [7.9, 0.76, 26.22], [4.69, 9.73, 25.31], [5.2, 7.65, 48.86], [-3.69, 7.19, 47.7], [-4.49, 9.52, 45.82], [5.2, 7.65, 43.91], [-3.68, 7.19, 42.84], [-3.69, 7.19, 40.06], [5.19, 7.66, 38.99], [-4.49, 9.53, 37.1], [-3.69, 7.2, 35.2], [5.2, 7.66, 34.13], [5.19, 7.66, 31.35], [-3.68, 7.19, 30.28], [-4.58, 9.34, 28.48], [5.15, 7.38, 26.21], [-3.22, 7.13, 25.13], [-2.07, 9.05, 48.86], [0.35, 8.59, 47.7], [5.2, 1.13, 45.82], [-2.07, 9.05, 43.91], [0.35, 8.59, 42.84], [0.35, 8.59, 40.06], [-2.07, 9.06, 38.99], [5.2, 1.14, 37.1], [0.35, 8.59, 35.2], [-2.07, 9.06, 34.13], [-2.07, 9.05, 31.35], [0.35, 8.59, 30.28], [5.4, 1.15, 28.47], [-1.86, 9.13, 26.59], [0.45, 8.99, 25.3], [1.16, 6.25, 48.86], [3.58, 5.79, 47.7], [2.77, 8.13, 45.82], [1.16, 6.26, 43.91], [3.58, 5.79, 42.84], [3.58, 5.8, 40.06], [1.16, 6.26, 38.99], [2.77, 8.13, 37.1], [3.58, 5.8, 35.2], [1.16, 6.26, 34.13], [1.16, 6.26, 31.35], [3.58, 5.79, 30.28], [2.77, 8.12, 28.26], [0.94, 6.45, 26.21], [3.2, 5.68, 25.3], [4.39, 3.46, 48.86], [6.81, 2.99, 47.7], [6.0, 5.33, 45.82], [4.39, 3.46, 43.91], [6.81, 2.99, 42.84], [6.81, 3.0, 40.06], [4.39, 3.47, 38.99], [6.0, 5.33, 37.1], [6.81, 3.0, 35.2], [4.39, 3.46, 34.13], [4.39, 3.46, 31.35], [6.81, 2.99, 30.28], [6.02, 5.34, 28.39], [4.22, 3.6, 26.59], [6.63, 3.43, 25.13], [8.43, 4.86, 48.86], [-0.46, 4.39, 47.7], [-1.26, 6.73, 45.82], [8.43, 4.86, 43.91], [-0.45, 4.39, 42.84], [-0.46, 4.4, 40.06], [8.42, 4.86, 38.99], [-1.26, 6.73, 37.1], [-0.46, 4.4, 35.2], [8.43, 4.86, 34.13], [8.42, 4.86, 31.35], [-0.46, 4.39, 30.28], [-1.26, 6.7, 28.39], [8.43, 4.86, 26.65], [-0.72, 4.03, 25.14]], "relaxed_positions_A": [[-0.0, 3.27, 7.14], [-0.0, 0.01, 8.32], [2.83, 1.64, 9.52], [0.0, 0.0, 11.82], [2.83, 1.63, 12.97], [0.0, 3.26, 14.13], [2.83, 1.63, 16.43], [0.0, 3.26, 17.59], [0.0, 0.0, 18.74], [0.01, 3.25, 21.19], [11.13, 0.02, 22.61], [2.81, 1.63, 23.35], [-2.83, 8.16, 7.14], [-2.83, 4.9, 8.32], [0.0, 6.53, 9.52], [-2.83, 4.89, 11.82], [0.0, 6.53, 12.97], [-2.83, 8.16, 14.13], [0.0, 6.53, 16.43], [-2.83, 8.16, 17.59], [-2.83, 4.89, 18.74], [-2.88, 8.18, 21.19], [8.44, 4.88, 21.79], [-0.19, 6.39, 22.9], [5.65, 3.27, 7.14], [5.65, 0.01, 8.32], [8.48, 1.64, 9.52], [5.65, 0.0, 11.82], [8.48, 1.63, 12.97], [5.65, 3.26, 14.13], [8.48, 1.63, 16.43], [5.65, 3.26, 17.59], [5.65, 0.0, 18.74], [5.6, 3.2, 21.18], [0.01, 9.63, 22.59], [8.42, 1.8, 22.9], [2.82, 8.16, 7.14], [2.82, 4.9, 8.32], [5.65, 6.53, 9.52], [2.83, 4.89, 11.82], [5.65, 6.53, 12.97], [2.83, 8.16, 14.13], [5.65, 6.53, 16.43], [2.83, 8.16, 17.59], [2.83, 4.89, 18.74], [2.8, 8.15, 21.2], [2.89, 4.99, 22.6], [5.78, 6.44, 22.89], [0.36, 2.07, 48.89], [2.78, 1.6, 47.74], [1.97, 3.94, 45.85], [0.36, 2.07, 43.95], [2.78, 1.6, 42.87], [2.78, 1.61, 40.1], [0.36, 2.08, 39.02], [1.97, 3.94, 37.13], [2.78, 1.61, 35.24], [0.36, 2.07, 34.16], [0.36, 2.07, 31.38], [2.78, 1.6, 30.31], [1.87, 4.09, 28.48], [0.32, 1.88, 26.6], [2.78, 1.6, 26.56], [7.63, 0.67, 48.89], [10.04, 0.21, 47.74], [9.24, 2.54, 45.85], [7.63, 0.67, 43.95], [10.05, 0.2, 42.87], [10.04, 0.21, 40.1], [7.62, 0.68, 39.02], [9.24, 2.54, 37.13], [10.05, 0.21, 35.24], [7.62, 0.68, 34.16], [7.62, 0.67, 31.38], [10.05, 0.2, 30.31], [9.23, 2.55, 28.41], [7.87, 0.76, 26.23], [4.68, 9.76, 25.31], [5.2, 7.66, 48.89], [-3.68, 7.2, 47.74], [-4.49, 9.53, 45.85], [5.2, 7.66, 43.95], [-3.68, 7.2, 42.87], [-3.68, 7.2, 40.1], [5.2, 7.67, 39.02], [-4.49, 9.53, 37.13], [-3.68, 7.2, 35.24], [5.2, 7.67, 34.16], [5.2, 7.66, 31.38], [-3.68, 7.2, 30.31], [-4.57, 9.35, 28.48], [5.16, 7.41, 26.23], [-3.24, 7.11, 25.14], [-2.06, 9.06, 48.89], [0.36, 8.6, 47.74], [5.2, 1.14, 45.85], [-2.06, 9.06, 43.95], [0.36, 8.6, 42.87], [0.36, 8.6, 40.1], [-2.07, 9.07, 39.02], [5.2, 1.14, 37.13], [0.36, 8.6, 35.24], [-2.07, 9.07, 34.16], [-2.07, 9.06, 31.38], [0.36, 8.59, 30.31], [5.39, 1.15, 28.48], [-1.88, 9.12, 26.59], [0.44, 8.96, 25.31], [1.17, 6.26, 48.89], [3.59, 5.8, 47.74], [2.78, 8.13, 45.85], [1.17, 6.26, 43.95], [3.59, 5.8, 42.87], [3.59, 5.8, 40.1], [1.16, 6.27, 39.02], [2.78, 8.14, 37.13], [3.59, 5.8, 35.24], [1.16, 6.27, 34.16], [1.16, 6.26, 31.38], [3.59, 5.8, 30.31], [2.78, 8.13, 28.27], [0.97, 6.42, 26.23], [3.24, 5.68, 25.31], [4.4, 3.47, 48.89], [6.81, 3.0, 47.74], [6.01, 5.34, 45.85], [4.4, 3.47, 43.95], [6.82, 3.0, 42.87], [6.82, 3.01, 40.1], [4.39, 3.47, 39.02], [6.01, 5.34, 37.13], [6.82, 3.01, 35.24], [4.39, 3.47, 34.16], [4.39, 3.47, 31.38], [6.82, 3.0, 30.31], [6.02, 5.33, 28.4], [4.25, 3.59, 26.59], [6.66, 3.42, 25.14], [8.43, 4.86, 48.89], [-0.45, 4.4, 47.74], [-1.26, 6.73, 45.85], [8.43, 4.86, 43.95], [-0.45, 4.4, 42.87], [-0.45, 4.4, 40.1], [8.43, 4.87, 39.02], [-1.26, 6.74, 37.13], [-0.45, 4.41, 35.24], [8.43, 4.87, 34.16], [8.43, 4.87, 31.38], [-0.45, 4.4, 30.31], [-1.26, 6.71, 28.4], [8.43, 4.86, 26.69], [-0.73, 4.06, 25.14]], "largest_force_eV_per_A": 0.071}, "notes_on_the_results": {"warnings": ["The slab of Rb₂Se carries a field, by which its levels are put 0.15 eV lower at the interface than in its middle. The values are less sure for that.", "The slab of SrIn₂P₂ carries a field, by which its levels are put 0.26 eV lower at the interface than in its middle. The values are less sure for that.", "Alone, the slab of SrIn₂P₂ has states deep in its gap, as a face that isn't fully reconstructed does. Its bare levels, the dipole and the work may therefore be far from a real surface's, and so may the line-up where the crystals hardly bond."]}, "run_times": ["structure search with the learned potential PET-MAD and D3 (153 atoms): 231 s on 16 vCPUs (AMD EPYC).", "r²SCAN+rVV10 potentials and edges of a bulk crystal in our DFT code, 2 runs (3 to 10 atoms): 5 to 7 s each on 16 vCPUs (AMD EPYC, Intel Xeon).", "HSE06 band edges of a bulk crystal in our DFT code, 2 runs (3 to 10 atoms): 5 to 7 s each on 16 vCPUs (AMD EPYC).", "r²SCAN+rVV10 relaxation of a slab in our DFT code, 3 runs (48 to 153 atoms): 32 to 352 s each on 16 vCPUs (Intel Xeon).", "r²SCAN+rVV10 single point of a slab in our DFT code, 3 runs (48 to 153 atoms): 42 to 182 s each on 16 vCPUs (Intel Xeon)."]}